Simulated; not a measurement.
{"material": "Pca2₁ ZrO₂(110) on Fm-3m GeTe(110)", "family": "junctions of semiconductors and insulators", "design": {"substrate": "GeTe Fm-3m", "film": "ZrO2 Pca2_1", "fit": 1}, "method": "One abrupt interface between two stoichiometric slabs in vacuum, at 0 K, with the film strained to the substrate. Indices are on the axes of each space group's standard setting. Each crystal was relaxed beforehand in r²SCAN+rVV10 in VASP. The learned potential PET-MAD ranked its faces and endings, and with D3 chose the arrangement, and but for magnetic metals and some other magnets set the film's thinning and inner displacements and each slab's far face, which DFT holds as they are. r²SCAN+rVV10 in our DFT code (PAW, 480 eV, dipole correction) relaxed up to 6 Å on each side of the interface, and the same atoms of each slab alone, for up to three pairs of endings. The values are those of the pair with the highest work of separation less the cost of its two cuts, which is the potential's less what the bare slabs gain in DFT. Band edges are those of the unstrained bulk crystals in HSE06, plus any spin–orbit shift from r²SCAN in VASP, lined up by the atoms' potentials in each slab's middle, and followed to the interface along any field there.", "check_against_measurements": {"summary": "The valence offsets were compared with published measurements on 103 pairs, whatever face was measured, and the conduction offsets on 40, many of them derived from measured gaps. They were 0.91 and 0.93 eV off (root mean square). Half of the valence offsets were within 0.38 eV, but 19 missed by over 1 eV, and the worst by 3.9 eV. Sorted afterwards, those with a face that is said to be made neutral by a partly filled plane, or with a warning of a field, did no better than predicting no change, and those with a gap of over 6 eV were about 1.2 eV off. The work and the dipole are unchecked. About a fifth of the library was added after this comparison: most of its magnets, ordered alloys and semimetals, every crystal of over 24 atoms, and those with Pr, Nd or a noble gas.", "properties": {"valence offset": {"bar": "missed, with a mean error in a change of 0.92 eV, against a bar of 0.35 and 1.76 for predicting no change", "least_change_taken_as_resolved": "0.95 eV"}, "conduction offset": {"bar": "missed, with a mean error in a change of 0.70 eV, against a bar of 0.35 and 1.42 for predicting no change", "least_change_taken_as_resolved": "0.95 eV"}}}, "known_limit": "Our DFT code often warns that a k-mesh, which is shifted off Γ, lacks the crystal's symmetry. For 107 bulk crystals with that warning, the HSE06 gaps were within 0.1 eV of VASP's. Its effect on the slabs is untested.", "warnings": ["Spin–orbit coupling may close or invert GeTe's gap, which these edges don't allow for, so they may be out by a few tenths of an eV.", "Nothing tests how far the two crystals would react in time, or whether this interface could be grown. Other faces, endings or oxygen contents can give very different values."], "substrate": {"formula": "GeTe", "space_group": "Fm-3m", "lattice_lengths_A": [5.945, 5.945, 5.945], "face": "(110)", "cells_in_the_ending": 1, "outer_planes_before_relaxing": "GeTe, GeTe at 2.1 Å", "on_the_relaxed_bare_face": "each element's outermost atom lies at a depth of 0.0 Å for Te and 0.3 Å for Ge", "hse06_gap_eV": 0.28, "r2scan_rvv10_gap_without_spin_orbit_coupling_eV": 0.12, "spin_orbit_coupling_included": true, "bare_ionisation_energy_eV": 4.54, "bare_electron_affinity_eV": 4.26}, "film": {"formula": "ZrO2", "space_group": "Pca2_1", "lattice_lengths_A": [5.272, 5.064, 5.085], "face": "(110)", "cells_in_the_ending": 1, "outer_planes_before_relaxing": "ZrO₃, Zr at 0.4 Å, O at 0.9 Å, O at 1.3 Å", "on_the_relaxed_bare_face": "each element's outermost atom lies at a depth of 0.0 Å for O and 0.4 Å for Zr", "note": "The lattice lengths are the unstrained crystal's, and the bare levels the strained film's.", "hse06_gap_eV": 5.5, "r2scan_rvv10_gap_without_spin_orbit_coupling_eV": 4.39, "spin_orbit_coupling_included": true, "bare_ionisation_energy_eV": 7.02, "bare_electron_affinity_eV": 1.52}, "fit": "2 cells of ZrO₂(110) on 3 of GeTe(110), with [1-10] along [1-1-2], in 75.0 Å² and 186 atoms; the film is strained by +1.2% and −0.4% in the plane and −0.1% along its normal", "values": {"valence_offset_eV": -4.09, "conduction_offset_eV": 1.12, "work_of_separation_J_per_m2": 0.77, "shortest_distance_across_A": 1.89, "interface_dipole_eV": -1.61, "alignment": "straddling (type I), with the lower conduction edge in GeTe and the higher valence edge in GeTe"}, "standard_errors": {}, "definitions": {"valence_offset_eV": "The film's valence edge less the substrate's.", "conduction_offset_eV": "The film's conduction edge less the substrate's.", "work_of_separation_J_per_m2": "The energy to part the interface into two relaxed slabs, with the film still strained.", "shortest_distance_across_A": "The shortest distance between an atom of the substrate and one of the film.", "interface_dipole_eV": "How far joining raises the film's levels against the substrate's, from where a common vacuum level puts them."}, "search": ["the learned potential PET-MAD, with D3's dispersion, relaxed 32 placings of 2 pairs of endings, and has a work of separation of 0.91 J/m² for this one", "GeTe ends, before relaxing and in one cell of its face, in GeTe, GeTe at 2.1 Å", "ZrO₂ ends, before relaxing and in one cell of its face, in ZrO₃, Zr at 0.4 Å, O at 0.9 Å, O at 1.3 Å"], "other_endings": ["in the same DFT with ZrO₂ ending in O, Zr₂O at 0.6 Å, O₂ at 0.9 Å, ZrO₃ at 2.4 Å, which ranks 0.04 J/m² behind: valence offset −3.67 eV, conduction offset +1.55 eV, dipole −1.10 eV and work of separation 0.86 J/m², with a bare ionisation energy of 7.11 eV for ZrO₂ and O–Ge nearest across (its joined cell's furthest atom, of Ge, moved 1.35 Å; less sure, for a rearranged joined cell)"], "bonding": "shortest distance across 1.89 Å (O–Ge, the film's atom first); contacts within 1.17 times their covalent radii and 0.7 Å of both atoms' shortest: O–Ge 4.0 per nm² at 1.89–1.98 Å, Zr–Te 2.7 per nm² at 2.88–3.04 Å, Zr–Ge 1.3 per nm² at 2.97 Å", "structure": {"cell_A": [[4.204, 5.945, 0.0], [-8.407, 5.945, 0.0], [0.0, 0.0, 53.76]], "symbols": "Ge Te Ge Te Ge Te Ge Te Ge Te Ge Te Ge Te Ge Te Ge Te Ge Te Ge Te Ge Te Ge Te Ge Te Ge Te Ge Te Ge Te Ge Te Ge Te Ge Te Ge Te Ge Te Ge Te Ge Te Ge Te Ge Te Ge Te Ge Te Ge Te Ge Te Ge Te Ge Te Ge Te O O O Zr Zr O O Zr Zr O O O O O O Zr Zr O O Zr Zr O O O O O O Zr Zr O O Zr Zr O O O O O O Zr Zr O O Zr Zr O O O O O O Zr Zr O O Zr Zr O O O O O O Zr Zr O O Zr Zr O O O O O O Zr Zr O O Zr Zr O O O O O O Zr Zr O O Zr Zr O O O O O O Zr Zr O O Zr Zr O O O O O O Zr Zr O O Zr Zr O O O", "substrate_atoms": 66, "positions_from_the_learned_potential_A": [[-4.2, 6.12, 7.1], [-4.2, 8.83, 6.8], [-2.1, 8.98, 8.69], [-2.1, 5.88, 8.93], [-4.2, 6.14, 11.22], [-4.2, 8.86, 11.13], [-2.1, 8.92, 13.17], [-2.1, 5.94, 13.17], [-4.2, 5.94, 15.27], [-4.2, 8.92, 15.27], [-2.1, 8.92, 17.37], [-2.1, 5.94, 17.37], [-4.2, 5.94, 19.47], [-4.2, 8.92, 19.47], [-2.1, 8.92, 21.58], [-2.1, 5.94, 21.58], [-4.06, 6.1, 23.62], [-4.2, 8.9, 23.56], [-2.16, 8.94, 25.8], [-2.16, 6.06, 25.79], [-4.02, 5.79, 27.69], [-4.15, 8.96, 27.7], [0.0, 0.17, 7.1], [0.0, 2.89, 6.8], [2.11, 3.04, 8.69], [-6.3, 5.88, 8.93], [0.0, 0.19, 11.22], [-0.0, 2.92, 11.13], [-6.31, 8.92, 13.17], [-6.31, 5.94, 13.17], [0.0, 0.0, 15.27], [0.0, 2.97, 15.27], [2.1, 2.97, 17.37], [-6.31, 5.94, 17.37], [0.0, 0.0, 19.47], [0.0, 2.97, 19.47], [2.1, 2.97, 21.58], [-6.31, 5.94, 21.58], [-0.16, 0.15, 23.71], [-0.05, 2.97, 23.63], [2.11, 3.12, 25.95], [-6.29, 6.07, 26.28], [-7.75, 5.5, 28.61], [0.02, 3.16, 27.8], [0.0, 6.12, 7.1], [0.0, 8.83, 6.8], [-2.1, 3.04, 8.69], [2.1, 5.88, 8.93], [0.0, 6.14, 11.22], [-0.0, 8.86, 11.13], [-2.1, 2.97, 13.17], [2.1, 5.94, 13.17], [0.0, 5.94, 15.27], [-0.0, 8.92, 15.27], [-2.1, 2.97, 17.37], [2.1, 5.94, 17.37], [0.0, 5.94, 19.47], [-0.0, 8.92, 19.47], [-2.1, 2.97, 21.58], [2.1, 5.94, 21.58], [0.23, 6.1, 23.76], [-4.16, 2.95, 23.59], [-2.01, 2.98, 25.79], [2.14, 6.08, 25.82], [-0.23, 6.22, 28.68], [-4.27, 3.1, 27.74], [-6.39, 4.52, 46.96], [-2.0, 6.76, 46.92], [-0.06, 8.83, 46.75], [-6.45, 6.5, 46.5], [-4.27, 9.76, 46.47], [-4.64, 7.56, 46.43], [-3.49, 4.91, 45.58], [-5.26, 3.75, 45.18], [-3.05, 6.85, 45.16], [-3.09, 9.06, 44.85], [-6.05, 5.75, 44.74], [-1.01, 7.5, 44.73], [-4.33, 7.33, 43.36], [-4.34, 3.8, 43.31], [-2.29, 5.75, 43.19], [-4.37, 9.44, 43.05], [-6.42, 6.64, 42.9], [-2.74, 10.53, 42.45], [-1.51, 7.82, 41.99], [-3.23, 6.64, 41.49], [-5.27, 3.76, 41.36], [-5.26, 6.01, 41.24], [-4.13, 8.59, 41.14], [-3.23, 4.42, 41.11], [-2.3, 10.19, 39.69], [-2.33, 6.67, 39.66], [-0.28, 8.6, 39.56], [-6.57, 6.38, 39.44], [-4.39, 9.45, 39.31], [-4.94, 7.43, 38.81], [-3.7, 4.73, 38.34], [-1.22, 9.49, 37.84], [-3.25, 6.61, 37.71], [-3.24, 8.87, 37.59], [-6.31, 5.49, 37.49], [-1.21, 7.27, 37.46], [-4.49, 7.1, 36.04], [-4.51, 3.58, 36.01], [-2.47, 5.51, 35.91], [-4.55, 9.24, 35.79], [-6.58, 6.36, 35.66], [-2.92, 10.29, 35.16], [-1.64, 7.56, 34.62], [-3.4, 6.38, 34.23], [-1.22, 9.48, 34.07], [-5.42, 5.82, 33.95], [-4.22, 8.34, 33.81], [-3.43, 4.18, 33.78], [-2.36, 10.08, 32.34], [-2.49, 6.34, 32.34], [-0.46, 8.35, 32.19], [-6.75, 6.19, 32.18], [-4.56, 9.28, 32.03], [-5.14, 7.17, 31.44], [-3.83, 4.47, 30.86], [-1.4, 9.25, 30.51], [-3.48, 6.46, 30.53], [-3.31, 8.56, 30.59], [-6.45, 5.12, 29.91], [-1.44, 6.96, 30.02], [-2.19, 1.55, 46.96], [2.21, 3.79, 46.92], [-4.26, 11.81, 46.75], [-2.24, 3.53, 46.5], [-0.06, 6.79, 46.47], [-0.44, 4.59, 46.43], [0.72, 1.94, 45.58], [-1.06, 0.78, 45.18], [1.15, 3.88, 45.16], [1.12, 6.09, 44.85], [-1.85, 2.77, 44.74], [3.19, 4.53, 44.73], [-0.13, 4.36, 43.36], [-0.14, 0.83, 43.31], [1.92, 2.78, 43.19], [-0.17, 6.47, 43.05], [-2.21, 3.67, 42.9], [1.46, 7.56, 42.45], [2.69, 4.85, 41.99], [0.97, 3.66, 41.49], [-1.06, 0.79, 41.36], [-1.05, 3.04, 41.24], [0.08, 5.61, 41.14], [0.97, 1.44, 41.11], [1.9, 7.22, 39.69], [1.88, 3.7, 39.66], [3.92, 5.63, 39.56], [-2.36, 3.41, 39.44], [-0.19, 6.48, 39.31], [-0.73, 4.46, 38.81], [0.5, 1.76, 38.34], [2.99, 6.52, 37.84], [0.95, 3.64, 37.71], [0.96, 5.89, 37.59], [-2.11, 2.52, 37.49], [2.99, 4.3, 37.46], [-0.29, 4.13, 36.04], [-0.31, 0.61, 36.01], [1.74, 2.54, 35.91], [-0.34, 6.26, 35.79], [-2.37, 3.39, 35.66], [1.28, 7.32, 35.16], [2.52, 4.59, 34.68], [0.77, 3.4, 34.25], [2.96, 6.49, 34.13], [-1.24, 2.79, 33.91], [-0.09, 5.35, 33.84], [0.8, 1.2, 33.82], [1.7, 6.9, 32.44], [1.72, 3.33, 32.45], [3.79, 5.42, 32.34], [-2.54, 3.13, 32.02], [-0.4, 6.24, 32.06], [-0.84, 4.22, 31.51], [0.43, 1.46, 30.91], [2.79, 6.33, 30.67], [0.84, 3.46, 30.59], [0.75, 5.7, 30.28], [-2.17, 2.18, 30.28], [2.75, 4.16, 30.3]], "relaxed_positions_A": [[-4.2, 6.12, 7.1], [-4.2, 8.83, 6.8], [-2.1, 8.98, 8.69], [-2.1, 5.88, 8.93], [-4.2, 6.14, 11.22], [-4.2, 8.86, 11.13], [-2.1, 8.92, 13.17], [-2.1, 5.94, 13.17], [-4.2, 5.94, 15.27], [-4.2, 8.92, 15.27], [-2.1, 8.92, 17.37], [-2.1, 5.94, 17.37], [-4.2, 5.94, 19.47], [-4.2, 8.92, 19.47], [-2.1, 8.92, 21.58], [-2.1, 5.94, 21.58], [-4.05, 5.81, 23.58], [-4.24, 8.94, 23.61], [-2.17, 8.83, 25.83], [-2.15, 5.98, 25.77], [-3.96, 5.63, 27.68], [-4.15, 8.87, 27.73], [0.0, 0.17, 7.1], [0.0, 2.89, 6.8], [2.11, 3.04, 8.69], [-6.3, 5.88, 8.93], [0.0, 0.19, 11.22], [-0.0, 2.92, 11.13], [-6.31, 8.92, 13.17], [-6.31, 5.94, 13.17], [0.0, 0.0, 15.27], [0.0, 2.97, 15.27], [2.1, 2.97, 17.37], [-6.31, 5.94, 17.37], [0.0, 0.0, 19.47], [0.0, 2.97, 19.47], [2.1, 2.97, 21.58], [-6.31, 5.94, 21.58], [-0.1, -0.16, 23.62], [0.0, 3.0, 23.67], [2.12, 3.06, 25.99], [-6.28, 6.04, 26.35], [-7.72, 5.4, 28.63], [-0.03, 3.13, 27.82], [0.0, 6.12, 7.1], [0.0, 8.83, 6.8], [-2.1, 3.04, 8.69], [2.1, 5.88, 8.93], [0.0, 6.14, 11.22], [-0.0, 8.86, 11.13], [-2.1, 2.97, 13.17], [2.1, 5.94, 13.17], [0.0, 5.94, 15.27], [0.0, 8.92, 15.27], [-2.1, 2.97, 17.37], [2.1, 5.94, 17.37], [0.0, 5.94, 19.47], [0.0, 8.92, 19.47], [-2.1, 2.97, 21.58], [2.1, 5.94, 21.58], [0.24, 5.82, 23.75], [-4.17, 2.99, 23.61], [-2.04, 2.85, 25.64], [2.16, 5.99, 25.8], [-0.21, 6.07, 28.64], [-4.27, 2.97, 27.75], [-6.37, 4.43, 46.96], [-1.98, 6.67, 46.93], [-0.03, 8.74, 46.75], [-6.42, 6.41, 46.51], [-4.24, 9.67, 46.47], [-4.62, 7.47, 46.44], [-3.46, 4.82, 45.58], [-5.24, 3.66, 45.18], [-3.03, 6.76, 45.17], [-3.06, 8.97, 44.86], [-6.03, 5.66, 44.74], [-0.99, 7.41, 44.73], [-4.31, 7.24, 43.36], [-4.32, 3.71, 43.32], [-2.27, 5.66, 43.2], [-4.35, 9.35, 43.05], [-6.39, 6.55, 42.91], [-2.72, 10.44, 42.46], [-1.49, 7.73, 42.0], [-3.21, 6.55, 41.49], [-5.24, 3.67, 41.37], [-5.24, 5.92, 41.24], [-4.11, 8.5, 41.14], [-3.21, 4.33, 41.11], [-2.28, 10.1, 39.7], [-2.3, 6.58, 39.66], [-0.26, 8.51, 39.57], [-6.54, 6.29, 39.44], [-4.37, 9.36, 39.32], [-4.92, 7.34, 38.81], [-3.68, 4.64, 38.35], [-1.19, 9.4, 37.84], [-3.23, 6.52, 37.72], [-3.22, 8.78, 37.59], [-6.29, 5.4, 37.49], [-1.19, 7.18, 37.46], [-4.47, 7.01, 36.05], [-4.49, 3.49, 36.01], [-2.44, 5.42, 35.92], [-4.53, 9.15, 35.79], [-6.56, 6.27, 35.67], [-2.9, 10.2, 35.16], [-1.63, 7.48, 34.66], [-3.38, 6.29, 34.21], [-1.2, 9.39, 34.05], [-5.39, 5.72, 33.97], [-4.2, 8.25, 33.83], [-3.4, 4.07, 33.79], [-2.35, 9.99, 32.37], [-2.47, 6.23, 32.35], [-0.45, 8.25, 32.19], [-6.72, 6.1, 32.15], [-4.53, 9.19, 32.02], [-5.1, 7.07, 31.45], [-3.8, 4.37, 30.9], [-1.36, 9.15, 30.49], [-3.44, 6.36, 30.51], [-3.25, 8.45, 30.64], [-6.45, 5.04, 29.98], [-1.41, 6.81, 30.03], [-2.16, 1.46, 46.96], [2.23, 3.7, 46.93], [-4.24, 11.72, 46.75], [-2.22, 3.44, 46.51], [-0.04, 6.7, 46.47], [-0.42, 4.5, 46.44], [0.74, 1.85, 45.58], [-1.04, 0.69, 45.18], [1.17, 3.79, 45.17], [1.14, 6.0, 44.86], [-1.82, 2.68, 44.74], [3.22, 4.44, 44.73], [-0.11, 4.27, 43.36], [-0.12, 0.74, 43.32], [1.94, 2.69, 43.2], [-0.15, 6.38, 43.05], [-2.19, 3.58, 42.91], [1.48, 7.47, 42.46], [2.71, 4.76, 42.0], [0.99, 3.57, 41.49], [-1.04, 0.7, 41.37], [-1.03, 2.95, 41.24], [0.1, 5.52, 41.14], [0.99, 1.35, 41.11], [1.92, 7.13, 39.7], [1.9, 3.61, 39.66], [3.95, 5.54, 39.57], [-2.34, 3.32, 39.44], [-0.17, 6.39, 39.32], [-0.71, 4.37, 38.81], [0.53, 1.67, 38.35], [3.01, 6.43, 37.84], [0.98, 3.55, 37.72], [0.99, 5.8, 37.59], [-2.09, 2.43, 37.49], [3.01, 4.21, 37.46], [-0.26, 4.04, 36.05], [-0.29, 0.52, 36.01], [1.76, 2.45, 35.92], [-0.32, 6.17, 35.79], [-2.35, 3.3, 35.67], [1.3, 7.23, 35.16], [2.54, 4.51, 34.71], [0.8, 3.32, 34.23], [2.99, 6.4, 34.1], [-1.2, 2.7, 33.94], [-0.08, 5.27, 33.85], [0.83, 1.1, 33.83], [1.72, 6.81, 32.45], [1.75, 3.23, 32.45], [3.81, 5.33, 32.34], [-2.52, 3.04, 32.01], [-0.36, 6.14, 32.03], [-0.81, 4.11, 31.52], [0.46, 1.36, 30.93], [2.84, 6.23, 30.64], [0.88, 3.37, 30.55], [0.8, 5.59, 30.27], [-2.17, 2.08, 30.3], [2.8, 4.04, 30.31]], "largest_force_eV_per_A": 0.022}, "run_times": ["structure search with the learned potential PET-MAD and D3 (186 atoms): 396 s on 16 vCPUs (AMD EPYC).", "r²SCAN+rVV10 potentials and edges of a bulk crystal in our DFT code, 2 runs (2 to 12 atoms): 3 to 8 s each on 16 vCPUs (AMD EPYC, Intel Xeon).", "HSE06 band edges of a bulk crystal in our DFT code, 2 runs (2 to 12 atoms): 5 to 8 s each on 16 vCPUs (AMD EPYC).", "r²SCAN+rVV10 relaxation of a slab in our DFT code, 5 runs (66 to 186 atoms): 52 to 1,024 s each on 16 vCPUs (AMD EPYC).", "r²SCAN+rVV10 single point of a slab in our DFT code, 5 runs (66 to 186 atoms): 40 to 311 s each on 16 vCPUs (AMD EPYC)."]}